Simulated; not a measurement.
{"property": "local vibrational modes of a defect", "host": "4H-SiC", "formula": "SiC", "defect": "Cl on a site of C paired with an interstitial H", "symbol": "Cl_C–H_i", "charge": "+2", "space_group_of_the_host": "P6_3mc", "series": ["Local modes of an interstitial H paired with another defect, in 4H-SiC", "Local modes of Cl_C–H_i in 4H-SiC, by charge", "Local modes of Cl_C–H_i(+2) across hosts"], "method": "Every value is calculated by DFT, and not measured, in the plane-wave PAW program VASP 6.6.1, and is in the meta-GGA r²SCAN unless it's under another method's name. The cell has 96 sites, on the lattice of r²SCAN in our DFT code, with one mean-value k-point, a cutoff of 500 eV and the PAW files C_GW_new, Cl_GW, H_GW and Si. Its charge has a uniform background, and its forces no correction for that. Each run began with a rough one in PBEsol, from neutral atoms, whose mismatch in charge can set off a BRMIX warning there. The form and spin that it starts from were the lowest at this charge in HSE06, in a search of many sites, shapes and spins in our DFT code, on an earlier build, in which this charge is stable for some Fermi levels. That leaves out states whose carrier spreads into the host's bands. Such a search misses a lower form in about 4% of cases. r²SCAN relaxed that start, and moved the light atom (H#1) by ±0.02 Å along three axes. The other force constants began as the perfect supercell's in r²SCAN, with guessed springs for new bonds. Those that a local mode needs were then calculated, by further moves along it, until at least 95% of it lay along calculated moves. That analysis is by our own code. To compare methods, the screened hybrid HSE06 and the GGAs PBEsol and RPBE were each set to relax the defect in that cell, and to move it there along the highest of those modes, up to three (only the highest of a degenerate set), allowing for a small change in their shape. All keep that one lattice. Each method's own would change its values. A stretch's anharmonic levels solve Schrödinger's equation on r²SCAN's curve along that mode alone. That leaves out its coupling to bends, rotation and the neighbours' own motion, which matters most for H between two atoms or in a strong hydrogen bond. There is no dispersion term, spin–orbit coupling, temperature or zero-point expansion of the lattice.", "lab_check": "For modes of H, r²SCAN passed a check against 43 measured lines, mostly stretches, in Si, Ge, III–V and II–VI compounds and oxides. Taking the anharmonic fundamental where one is given, it was 3.3% off on average and 12% at worst, and its changes between defects in one host were 15% off, with the right sign in all 61 that were over 3%. Ten of those stretches have only a harmonic value, which was 5% too high on average. With the same anharmonic shifts, HSE06 was about 4% off (mostly too high), PBEsol 6% (mostly too low) and RPBE 3%. Over both H and heavier atoms, 45 isotope shifts were 4.6% off. Most of the measured lines were read in abstracts, reviews and tables, and no mode in a gap of the host's bands was among them.", "known_error": "In 95 defects in oxides, nitrides and other crystals with wide gaps, a cell of about twice this size changed local modes by 0.5% on average and 2.6% at most, but for one that relaxed otherwise. A 2×2×2 k-mesh changed those of about 120 defects by 0.2% on average and 3% at most. Harder PAW files at 950 eV changed 115 defects' modes by 0.5% on average and 7% at most. Moving every atom changed three defects' by at most 0.2%. A mode near a band's edge can count as local in one cell and not in another, and one can be missed if it's weakly localised, above all in a gap, or if it lies mostly on a displaced neighbour. Under 1,000 cm⁻¹ HSE06's values, which come from its forces, are now and then rough. ", "definitions": "A local mode here lies outside the perfect crystal's phonon bands (over 1% above their top, or in a gap and 2.5% clear of them), and has at least 30% of its kinetic energy on the light atoms and their neighbours. The defect's other atoms may have modes of their own, which are given apart, and only where they were calculated and lie over 2% above the bands. The point group is that of the atoms within about 3 Å of the defect, to 0.05 Å. Modes that it makes degenerate are given as one, at their mean, since the cell's shape and its k-points can split them, and can lower the point group too. Wavenumbers are harmonic unless they're called anharmonic, and are for each element's commonest isotope. Whether a mode shows in infrared absorption or Raman scattering isn't calculated. A light atom's force constants and own wavenumbers are with every other atom held, along its three principal axes, and aren't lines of a spectrum. Its quartiles are those of the wavenumbers among which its kinetic energy along that axis is shared once all atoms move. Inside the host's bands these are rough, since they rest mostly on the perfect crystal's force constants, and are no sharp lines. A small v is a vacancy.", "notes": ["In the search r²SCAN preferred a somewhat different structure, so in r²SCAN this one may be metastable."], "structure_in_r²SCAN": {"shape": "One H lies between the sites, with 1 Si at 1.47 Å. One Cl lies on a 4-fold site of C, with 4 Si at 2.25 to 2.48 Å. Those two atoms are 3.95 Å apart.", "point_group": "Cs", "atoms_Å": {"H#1": "0.000 0.000 0.000", "Si#2": "-0.001 -1.365 -0.546", "Cl#3": "-0.002 -3.696 -1.401"}, "largest_force_left_eV/Å": 0.005}, "electrons_in_r²SCAN": {"net_spin_μB": 0, "least_gap_within_one_spin_at_the_k_point_eV": 2.88, "energies_of_other_net_spins_above_it_unrelaxed_eV": {"2 μB": 2.85}}, "top_of_the_host's_phonon_bands_in_r²SCAN": "956 cm⁻¹, from the force constants of a perfect cell of 160 sites. Those lack the long-range field of the longest longitudinal optical waves, which may lie higher, or in a gap. Without that field a gap among the optical bands can also close, and a mode in it then isn't listed.", "local_modes": [{"r²SCAN_wavenumber_cm⁻¹": 2313, "degeneracy": 1, "lies": "142% above the host's phonon bands", "motion": "It mainly stretches Si#2–H#1.", "shares_of_its_kinetic_energy": {"H#1": 0.98}, "moves_for_a_longest_of_1": {"H#1": "0.00 0.93 0.36"}, "changes_of_bonds_with_those_moves": {"H#1–Si#2": 1.03}, "direction_of_H#1's_move": "69° from the c axis", "isotopes_in_r²SCAN": [{"change": "D in place of H at H#1", "wavenumber_cm⁻¹": 1655, "shift_cm⁻¹": -657.9, "ratio_of_H's_to_D's": 1.397}], "anharmonic_in_r²SCAN": {"fundamental_cm⁻¹": 2264, "change_from_the_harmonic_%": -2.1, "first_overtone_cm⁻¹": 4481, "fundamental_with_D_cm⁻¹": 1630, "ratio_of_H's_to_D's": 1.389, "change_in_Si#2–H#1_in_Å_and_energy_in_eV": ["-0.311 1.483", "-0.155 0.290", "0.000 0.000", "0.155 0.190", "0.311 0.632", "0.466 1.203"]}, "by_method_cm⁻¹": {"r²SCAN": 2313, "HSE06": 2320, "PBEsol": 2182, "RPBE": 2223}, "methods'_range_as_%_of_their_mean": 6.1}, {"r²SCAN_wavenumber_cm⁻¹": 1401, "degeneracy": 1, "lies": "46% above the host's phonon bands", "motion": "H#1 moves across its bond to Si#2: a bend, or wag.", "shares_of_its_kinetic_energy": {"H#1": 0.94}, "moves_for_a_longest_of_1": {"H#1": "1.00 0.00 -0.01"}, "direction_of_H#1's_move": "89° from the c axis", "isotopes_in_r²SCAN": [{"change": "D in place of H at H#1", "wavenumber_cm⁻¹": 1038, "shift_cm⁻¹": -362.6, "ratio_of_H's_to_D's": 1.349}], "by_method_cm⁻¹": {"r²SCAN": 1401, "HSE06": 1415, "PBEsol": 1352, "RPBE": 1374}, "methods'_range_as_%_of_their_mean": 4.5}, {"r²SCAN_wavenumber_cm⁻¹": 1288, "degeneracy": 1, "lies": "35% above the host's phonon bands", "motion": "H#1 moves across its bond to Si#2: a bend, or wag.", "shares_of_its_kinetic_energy": {"H#1": 0.93}, "moves_for_a_longest_of_1": {"H#1": "0.01 -0.36 0.93"}, "direction_of_H#1's_move": "21° from the c axis", "isotopes_in_r²SCAN": [{"change": "D in place of H at H#1", "no_value": "It then mixes with other modes, or no longer counts as local."}], "by_method_cm⁻¹": {"r²SCAN": 1288, "HSE06": 1288, "PBEsol": 1228, "RPBE": 1250}, "methods'_range_as_%_of_their_mean": 4.8}], "light_atoms_in_r²SCAN": [{"atom": "H#1", "neighbours_Å": {"Si#2": 1.47}, "principal_axes": [{"axis": "0.00 0.93 0.36", "force_constant_eV/Å²": 19.4, "own_wavenumber_cm⁻¹": 2288, "quartiles_cm⁻¹": [2310, 2310, 2310]}, {"axis": "1.00 0.00 -0.01", "force_constant_eV/Å²": 6.98, "own_wavenumber_cm⁻¹": 1372, "quartiles_cm⁻¹": [1400, 1400, 1400]}, {"axis": "-0.01 0.36 -0.93", "force_constant_eV/Å²": 5.87, "own_wavenumber_cm⁻¹": 1259, "quartiles_cm⁻¹": [1290, 1290, 1290]}], "harmonic_zero_point_energy_saved_by_D_meV": 88}], "bonds_by_method_Å": {"H#1–Si#2": {"r²SCAN": 1.47, "HSE06": 1.472, "PBEsol": 1.498, "RPBE": 1.487}}, "host_crystal": {"primitive_cell_Å": ["3.0779 0.0000 0.0000", "-1.5390 2.6655 0.0000", "0.0000 0.0000 10.0772"], "supercell_matrices": {"96 sites": [[4, 2, 0], [-2, 2, 0], [1, 2, 1]]}}, "run_times": ["r²SCAN relaxation, force constants and local modes, in VASP, in the small cell (97 atoms): 1,599 s on 16 vCPUs (Intel Xeon).", "HSE06 relaxation and displacements, in VASP, in the small cell (97 atoms): 1,154 s on 32 vCPUs (AMD EPYC).", "PBEsol relaxation and displacements, in VASP, in the small cell (97 atoms): 408 s on 16 vCPUs (AMD EPYC).", "RPBE relaxation and displacements, in VASP, in the small cell (97 atoms): 362 s on 16 vCPUs (AMD EPYC).", "r²SCAN single point at another spin, in VASP, in the small cell (97 atoms): 135 s on 16 vCPUs (AMD EPYC)."]}